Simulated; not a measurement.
{"material": "Pa-3 PdSb₂(110) on I-43d Th₃Sb₄(110)", "family": "metals on semiconductors and insulators", "design": {"substrate": "Th3Sb4", "film": "PdSb2", "fit": 1}, "method": "One abrupt interface between two stoichiometric slabs in vacuum, at 0 K, with the film strained to the substrate. Indices are on the axes of each space group's standard setting. Each crystal was relaxed beforehand in r²SCAN+rVV10 in VASP. The learned potential PET-MAD ranked its faces and endings, and with D3 chose the arrangement, and but for magnetic metals and some other magnets set the film's thinning and inner displacements and each slab's far face, which DFT holds as they are. r²SCAN+rVV10 in our DFT code (PAW, 480 eV, dipole correction) relaxed up to 6 Å on each side of the interface, and the same atoms of each slab alone, for up to three pairs of endings. The values are those of the pair with the highest work of separation less the cost of its two cuts, which is the potential's less what the bare slabs gain in DFT. Band edges are those of the unstrained bulk crystals in HSE06, plus any spin–orbit shift from r²SCAN in VASP, lined up by the atoms' potentials in each slab's middle, and followed to the interface along any field there.", "check_against_measurements": {"summary": "The barriers were compared with published measurements on 249 pairs, whatever face was measured and with a pair's two barriers related by its measured gap, and were 0.45 eV off for electrons and 0.53 for holes (root mean square), with the largest misses on wide gaps. Their differences between two substrates under one metal beat predicting none, though for electrons only narrowly without the gaps of over 5 eV, but those between two metals on one substrate didn't: they were 0.44 eV off against 0.38, though 70% of those measured at 0.2 eV or more had the right sign. The works were compared with those of 62 pairs, mostly from liquid drops on ceramics or glass and then raised by 28% (the median by which the solid metals' calculated surface energies exceed their liquids' measured surface tensions), and were 0.76 J/m² too high on average, most of all on nitrides, SiC and diamond, and their differences were worse than predicting none (1.04 against 0.54 J/m²). The dipole is unchecked. Where two metals' barriers were calculated to differ by 0.65 eV or more, the measured difference was typically a third of that, so a ranking of metals is the calculation's, and may not hold in real contacts. The 25 electron barriers that were calculated at 0.6 eV or less, with 1.5 eV or more for holes, were 0.5 eV too low on average. About a fifth of the library was added after this comparison: most of its magnets, ordered alloys and semimetals, every crystal of over 24 atoms, and those with Pr, Nd or a noble gas. Eleven electron barriers with those metals, seven of them Cr's, were then 0.77 eV off, or 0.43 without Cr on BN, which was 2.2 eV too low. Three more were stopped unfinished.", "properties": {"electron barrier": {"bar": "missed, with an error in a change of substrate of 0.63 eV, against a bar of 0.40 and 1.31 for predicting no change", "least_change_taken_as_resolved": "0.65 eV"}, "hole barrier": {"bar": "missed, with an error in a change of substrate of 0.80 eV, against a bar of 0.40 and 1.71 for predicting no change", "least_change_taken_as_resolved": "0.8 eV"}}, "failed": {"a barrier's change between two metals on one substrate": "an error of 0.44 eV, against a bar of 0.40 and 0.38 for predicting no change", "work of separation": "an error in a change of 1.04 J/m², against a bar of 0.45 and 0.54 for predicting no change"}}, "known_limit": "Against measurements of liquid metals on crystals with a gap, this method's works of separation did worse than predicting no change. They are those of ideal, clean faces, and can be many times the measured ones, above all on diamond, SiC and nitrides.", "warnings": ["Nothing tests how far the two crystals would react in time, or whether this interface could be grown. Other faces, endings or oxygen contents can give very different values."], "caution": "Some of these results are doubtful; see the notes after them.", "substrate": {"formula": "Th3Sb4", "space_group": "I-43d", "lattice_lengths_A": [9.432, 9.432, 9.432], "face": "(110)", "cells_in_the_ending": 1, "outer_planes_before_relaxing": "Sb, ThSb at 0.9 Å, Th at 1.7 Å, ThSb at 2.4 Å (the cut goes through a plane of Sb₂, and leaves it partly filled, with Sb)", "on_the_relaxed_bare_face": "each element's outermost atom lies at a depth of 0.0 Å for Sb and 1.0 Å for Th", "hse06_gap_eV": 0.14, "r2scan_rvv10_gap_without_spin_orbit_coupling_eV": 0.24, "spin_orbit_coupling_included": true, "bare_ionisation_energy_eV": 4.6, "bare_electron_affinity_eV": 4.47}, "film": {"formula": "PdSb2", "space_group": "Pa-3", "lattice_lengths_A": [6.495, 6.495, 6.495], "face": "(110)", "cells_in_the_ending": 1, "outer_planes_before_relaxing": "Pd₂Sb₂, Sb₂ at 1.1 Å, Pd₂Sb₂ at 2.3 Å", "on_the_relaxed_bare_face": "each element's outermost atom lies at a depth of 0.0 Å for Sb and 0.2 Å for Pd", "note": "The lattice lengths are the unstrained crystal's, and the bare levels the strained film's.", "bare_work_function_eV": 4.58}, "fit": "2 cells of PdSb₂(110) on 2 of Th₃Sb₄(110), with [1-10] along [001], in 125.8 Å² and 170 atoms; the film is strained by +2.7% and +2.7% in the plane and −2.6% along its normal", "values": {"electron_barrier_eV": -0.05, "hole_barrier_eV": 0.18, "work_of_separation_J_per_m2": 1.62, "shortest_distance_across_A": 2.59, "interface_dipole_eV": 0.16}, "standard_errors": {"electron_barrier_eV": 0.2, "hole_barrier_eV": 0.2, "interface_dipole_eV": 0.2}, "definitions": {"electron_barrier_eV": "The substrate's conduction edge less the Fermi level.", "hole_barrier_eV": "The Fermi level less the substrate's valence edge.", "work_of_separation_J_per_m2": "The energy to part the interface into two relaxed slabs, with the film still strained.", "shortest_distance_across_A": "The shortest distance between an atom of the substrate and one of the film.", "interface_dipole_eV": "How far joining raises the film's levels against the substrate's, from where a common vacuum level puts them.", "standard_errors": "Rough allowances for tied endings, a field in a slab, charge in r²SCAN's bands or a semimetal's gap on the k-mesh. They aren't statistical, and leave out the method's own error."}, "search": ["the learned potential PET-MAD, with D3's dispersion, relaxed 96 placings of 3 pairs of endings, and has a work of separation of 1.78 J/m² for this one", "Th₃Sb₄ ends, before relaxing and in one cell of its face, in Sb, ThSb at 0.9 Å, Th at 1.7 Å, ThSb at 2.4 Å (the cut goes through a plane of Sb₂, and leaves it partly filled, with Sb)", "PdSb₂ ends, before relaxing and in one cell of its face, in Pd₂Sb₂, Sb₂ at 1.1 Å, Pd₂Sb₂ at 2.3 Å"], "other_endings": ["in the same DFT with PdSb₂ ending in Sb₂, Pd₂Sb₂ at 1.2 Å, Sb₂ at 2.3 Å, which ranks 0.14 J/m² behind: electron barrier −0.09 eV, hole barrier 0.23 eV, dipole +0.31 eV and work of separation 1.48 J/m², with a bare work function of 4.68 eV for PdSb₂ and Pd–Sb nearest across (its joined cell's furthest atom, of Sb, moved 3.18 Å; less sure, for charge in r²SCAN's own bands, a negative barrier, a rearranged joined cell and a rearranged bare slab)", "in the same DFT with PdSb₂ ending in Sb, Pd₂Sb₂ at 1.2 Å, Sb₂ at 2.3 Å (the cut goes through a plane of Sb₂, and leaves it partly filled, with Sb), which ranks 0.16 J/m² behind: electron barrier −0.13 eV, hole barrier 0.26 eV, dipole +0.14 eV and work of separation 1.43 J/m², with a bare work function of 4.48 eV for PdSb₂ and Pd–Sb nearest across (its joined cell's furthest atom, of Sb, moved 0.63 Å; less sure, for charge in r²SCAN's own bands, a negative barrier and a rearranged bare slab)"], "bonding": "shortest distance across 2.59 Å (Pd–Sb, the film's atom first); contacts within 1.17 times their covalent radii and 0.7 Å of both atoms' shortest: Pd–Sb 3.2 per nm² at 2.59–2.69 Å, Sb–Sb 2.4 per nm² at 2.82–2.94 Å, Pd–Th 3.2 per nm² at 2.92–3.34 Å, Sb–Th 7.2 per nm² at 3.06–3.82 Å", "structure": {"cell_A": [[5.446, 7.701, 0.0], [-10.891, 7.701, 0.0], [0.0, 0.0, 50.4]], "symbols": "Sb Th Sb Th Sb Th Sb Sb Th Sb Th Sb Th Sb Sb Th Sb Th Sb Th Sb Sb Th Sb Th Sb Th Sb Sb Th Sb Th Sb Th Sb Sb Th Sb Th Sb Th Sb Sb Th Sb Th Sb Th Sb Sb Th Sb Th Sb Th Sb Sb Th Sb Th Sb Th Sb Sb Th Sb Th Sb Th Sb Sb Th Sb Th Sb Th Sb Sb Th Sb Th Sb Th Sb Sb Th Sb Th Sb Th Sb Sb Th Sb Th Sb Th Sb Sb Sb Pd Pd Sb Sb Sb Sb Pd Pd Sb Sb Sb Sb Pd Pd Sb Sb Sb Sb Pd Pd Sb Sb Sb Sb Pd Pd Sb Sb Sb Sb Pd Pd Sb Sb Sb Sb Pd Pd Sb Sb Sb Sb Pd Pd Sb Sb Sb Sb Pd Pd Sb Sb Sb Sb Pd Pd Sb Sb Sb Sb Pd Pd Sb Sb Sb Sb Pd Pd Sb Sb", "substrate_atoms": 98, "positions_from_the_learned_potential_A": [[-9.13, 7.89, 6.92], [1.97, 7.52, 7.96], [-4.89, 10.37, 7.81], [-2.17, 5.68, 8.73], [2.9, 4.56, 8.91], [0.72, 2.25, 9.23], [-8.09, 7.71, 10.34], [-4.01, 7.75, 10.29], [-6.14, 10.2, 10.97], [-0.88, 4.38, 11.28], [2.07, 5.74, 11.83], [1.8, 2.54, 12.46], [-2.04, 7.22, 12.7], [-5.01, 8.4, 13.53], [-6.37, 12.25, 13.53], [-0.68, 3.37, 14.36], [0.43, 6.39, 14.6], [-7.49, 9.63, 15.2], [0.43, 0.62, 15.8], [3.4, 6.26, 16.03], [-5.39, 11.55, 16.86], [1.42, 3.85, 16.86], [-0.68, 6.26, 17.7], [-6.37, 8.32, 17.93], [-0.68, 1.93, 18.53], [-6.37, 14.09, 19.13], [-7.49, 11.07, 19.37], [0.43, 4.55, 20.2], [-9.1, 8.4, 20.2], [2.04, 7.22, 21.03], [-5.01, 10.24, 21.27], [-2.04, 5.78, 21.87], [3.16, 4.47, 22.47], [0.68, 2.41, 22.7], [-8.11, 7.7, 23.53], [-4.03, 7.7, 23.53], [-6.13, 10.11, 24.37], [-0.92, 4.43, 24.53], [2.08, 5.76, 25.23], [-9.05, 10.23, 25.95], [-2.05, 7.17, 25.96], [-5.07, 8.48, 26.9], [-6.46, 12.41, 27.26], [-0.77, 3.46, 27.66], [0.42, 6.34, 27.84], [-7.48, 9.62, 28.78], [0.35, 0.85, 28.91], [3.21, 6.63, 29.73], [-3.37, 13.34, 30.23], [-0.96, 7.89, 6.92], [-6.19, 7.52, 7.96], [-2.17, 2.66, 7.81], [-4.89, 13.38, 8.73], [-5.27, 4.56, 8.91], [-2.01, 9.95, 9.23], [0.07, 7.71, 10.34], [4.16, 7.75, 10.29], [-3.42, 2.5, 10.97], [-3.61, 12.08, 11.28], [-6.1, 5.74, 11.83], [-0.93, 10.24, 12.46], [-4.76, 14.92, 12.7], [3.16, 8.4, 13.53], [-3.65, 4.55, 13.53], [-3.4, 11.07, 14.36], [-7.73, 6.39, 14.6], [0.68, 9.63, 15.2], [-2.29, 8.32, 15.8], [-4.76, 6.26, 16.03], [-2.67, 3.85, 16.86], [-1.3, 11.55, 16.86], [-3.4, 13.96, 17.7], [1.8, 8.32, 17.93], [-3.4, 9.63, 18.53], [-3.65, 6.39, 19.13], [0.68, 11.07, 19.37], [-2.29, 12.25, 20.2], [-0.93, 8.4, 20.2], [-6.13, 7.22, 21.03], [-2.29, 2.54, 21.27], [-4.76, 13.48, 21.87], [-5.01, 4.47, 22.47], [-2.04, 10.11, 22.7], [0.06, 7.7, 23.53], [4.14, 7.7, 23.53], [2.04, 10.11, 24.37], [-3.7, 12.16, 24.58], [-6.12, 5.76, 25.14], [-1.04, 10.23, 25.78], [-4.82, 14.91, 26.02], [3.05, 8.42, 26.84], [-3.69, 4.49, 26.8], [-3.53, 11.24, 27.7], [-7.62, 6.53, 27.82], [0.42, 9.48, 28.47], [-2.54, 8.42, 28.82], [-4.75, 5.98, 29.26], [-2.59, 2.62, 30.11], [-3.79, 7.03, 43.48], [-5.09, 9.81, 43.27], [-3.41, 11.42, 42.06], [-6.06, 7.7, 42.09], [-2.05, 9.12, 42.22], [-4.51, 13.81, 42.26], [-6.8, 5.27, 41.26], [-8.25, 9.09, 41.3], [-7.59, 11.5, 39.96], [-10.27, 7.62, 40.06], [-4.97, 11.01, 39.99], [-4.76, 8.16, 39.88], [-1.45, 10.1, 38.93], [-8.24, 6.16, 38.95], [-6.24, 7.61, 37.77], [-3.52, 11.46, 37.77], [-4.89, 5.25, 37.78], [-7.6, 9.97, 37.77], [-4.18, 9.05, 36.68], [-5.55, 12.89, 36.63], [-10.33, 7.64, 35.56], [-7.61, 11.48, 35.53], [-7.7, 7.07, 35.58], [-2.13, 11.9, 35.51], [-4.23, 6.17, 34.51], [-5.61, 10.03, 34.41], [-3.57, 11.43, 33.26], [-6.29, 7.58, 33.41], [-2.18, 9.12, 33.34], [-4.91, 13.75, 33.43], [-6.8, 5.13, 32.16], [-8.21, 9.03, 32.12], [-7.72, 11.55, 31.03], [-10.29, 7.52, 31.27], [-5.11, 11.01, 30.78], [-4.96, 8.24, 31.27], [1.66, 3.18, 43.48], [0.36, 5.96, 43.27], [2.04, 7.57, 42.06], [-0.61, 3.85, 42.09], [3.4, 5.27, 42.22], [0.93, 9.96, 42.26], [-1.35, 1.42, 41.26], [-2.81, 5.24, 41.3], [-2.14, 7.65, 39.96], [-4.82, 3.77, 40.06], [0.48, 7.16, 39.99], [0.69, 4.31, 39.88], [4.0, 6.25, 38.93], [-2.8, 2.31, 38.95], [-0.79, 3.76, 37.77], [1.93, 7.61, 37.77], [0.56, 1.4, 37.78], [-2.15, 6.12, 37.77], [1.26, 5.2, 36.68], [-0.1, 9.04, 36.63], [-4.88, 3.75, 35.54], [-2.16, 7.61, 35.56], [-2.19, 3.28, 35.5], [3.33, 8.11, 35.54], [1.27, 2.35, 34.4], [-0.15, 6.15, 34.38], [1.9, 7.6, 33.3], [-0.73, 3.75, 33.25], [3.25, 5.3, 33.26], [0.55, 9.94, 33.31], [-1.42, 1.25, 32.28], [-2.8, 5.19, 32.22], [-2.3, 7.56, 31.23], [-4.79, 3.75, 31.06], [0.34, 7.23, 31.08], [0.59, 4.31, 30.73]], "relaxed_positions_A": [[-9.13, 7.89, 6.92], [1.97, 7.52, 7.96], [-4.89, 10.37, 7.81], [-2.17, 5.68, 8.73], [2.9, 4.56, 8.91], [0.72, 2.25, 9.23], [-8.09, 7.71, 10.34], [-4.01, 7.75, 10.29], [-6.14, 10.2, 10.97], [-0.88, 4.38, 11.28], [2.07, 5.74, 11.83], [1.8, 2.54, 12.46], [-2.04, 7.22, 12.7], [-5.01, 8.4, 13.53], [-6.37, 12.25, 13.53], [-0.68, 3.37, 14.36], [0.43, 6.39, 14.6], [-7.49, 9.63, 15.2], [0.43, 0.62, 15.8], [3.4, 6.26, 16.03], [-5.39, 11.55, 16.86], [1.42, 3.85, 16.86], [-0.68, 6.26, 17.7], [-6.37, 8.32, 17.93], [-0.68, 1.93, 18.53], [-6.37, 14.09, 19.13], [-7.49, 11.07, 19.37], [0.43, 4.55, 20.2], [-9.1, 8.4, 20.2], [2.04, 7.22, 21.03], [-5.01, 10.24, 21.27], [-2.04, 5.78, 21.87], [3.16, 4.47, 22.47], [0.68, 2.41, 22.7], [-8.11, 7.7, 23.53], [-4.03, 7.7, 23.53], [-6.13, 10.11, 24.37], [-0.91, 4.46, 24.55], [2.09, 5.76, 25.21], [-9.03, 10.25, 25.92], [-2.02, 7.19, 25.99], [-5.08, 8.43, 26.85], [-6.46, 12.43, 27.27], [-0.73, 3.43, 27.65], [0.43, 6.3, 27.89], [-7.46, 9.67, 28.77], [0.41, 0.85, 28.97], [3.22, 6.7, 29.76], [-3.42, 13.31, 30.33], [-0.96, 7.89, 6.92], [-6.19, 7.52, 7.96], [-2.17, 2.66, 7.81], [-4.89, 13.38, 8.73], [-5.27, 4.56, 8.91], [-2.01, 9.95, 9.23], [0.07, 7.71, 10.34], [4.16, 7.75, 10.29], [-3.42, 2.5, 10.97], [-3.61, 12.08, 11.28], [-6.1, 5.74, 11.83], [-0.93, 10.24, 12.46], [-4.76, 14.92, 12.7], [3.16, 8.4, 13.53], [-3.65, 4.55, 13.53], [-3.4, 11.07, 14.36], [-7.73, 6.39, 14.6], [0.68, 9.63, 15.2], [-2.29, 8.32, 15.8], [-4.76, 6.26, 16.03], [-2.67, 3.85, 16.86], [-1.3, 11.55, 16.86], [-3.4, 13.96, 17.7], [1.8, 8.32, 17.93], [-3.4, 9.63, 18.53], [-3.65, 6.39, 19.13], [0.68, 11.07, 19.37], [-2.29, 12.25, 20.2], [-0.93, 8.4, 20.2], [-6.13, 7.22, 21.03], [-2.29, 2.54, 21.27], [-4.76, 13.48, 21.87], [-5.01, 4.47, 22.47], [-2.04, 10.11, 22.7], [0.06, 7.7, 23.53], [4.14, 7.7, 23.53], [2.04, 10.11, 24.37], [-3.71, 12.19, 24.61], [-6.12, 5.76, 25.16], [-1.05, 10.26, 25.76], [-4.79, 14.93, 26.04], [3.07, 8.37, 26.82], [-3.67, 4.47, 26.82], [-3.58, 11.19, 27.71], [-7.6, 6.49, 27.9], [0.49, 9.45, 28.39], [-2.44, 8.5, 28.9], [-4.65, 6.05, 29.23], [-2.58, 2.54, 30.09], [-3.77, 7.05, 43.53], [-5.07, 9.84, 43.32], [-3.39, 11.44, 42.11], [-6.04, 7.73, 42.14], [-2.03, 9.15, 42.26], [-4.5, 13.84, 42.31], [-6.78, 5.3, 41.31], [-8.24, 9.12, 41.35], [-7.57, 11.53, 40.01], [-10.25, 7.64, 40.11], [-4.95, 11.04, 40.04], [-4.74, 8.19, 39.92], [-1.43, 10.12, 38.97], [-8.23, 6.19, 39.0], [-6.22, 7.64, 37.82], [-3.5, 11.49, 37.82], [-4.87, 5.27, 37.83], [-7.58, 10.0, 37.82], [-4.17, 9.08, 36.73], [-5.53, 12.92, 36.68], [-10.31, 7.66, 35.61], [-7.59, 11.49, 35.57], [-7.69, 7.1, 35.63], [-2.1, 11.93, 35.57], [-4.17, 6.16, 34.52], [-5.6, 10.04, 34.46], [-3.53, 11.46, 33.32], [-6.26, 7.59, 33.48], [-2.13, 9.19, 33.39], [-4.92, 13.75, 33.5], [-6.78, 5.13, 32.17], [-8.17, 8.97, 32.12], [-7.72, 11.53, 31.06], [-10.34, 7.5, 31.34], [-5.13, 10.96, 30.82], [-4.88, 8.21, 31.39], [1.68, 3.2, 43.53], [0.38, 5.99, 43.32], [2.05, 7.59, 42.11], [-0.6, 3.88, 42.14], [3.42, 5.3, 42.26], [0.95, 9.98, 42.31], [-1.34, 1.45, 41.31], [-2.79, 5.27, 41.35], [-2.12, 7.68, 40.01], [-4.81, 3.79, 40.11], [0.49, 7.19, 40.04], [0.7, 4.34, 39.92], [4.01, 6.27, 38.97], [-2.78, 2.34, 39.0], [-0.78, 3.79, 37.82], [1.95, 7.64, 37.82], [0.58, 1.42, 37.83], [-2.13, 6.15, 37.82], [1.28, 5.23, 36.73], [-0.08, 9.07, 36.68], [-4.85, 3.77, 35.6], [-2.14, 7.64, 35.58], [-2.16, 3.29, 35.56], [3.36, 8.12, 35.58], [1.33, 2.35, 34.4], [-0.13, 6.17, 34.42], [1.93, 7.62, 33.34], [-0.71, 3.77, 33.3], [3.24, 5.31, 33.31], [0.61, 9.99, 33.35], [-1.41, 1.3, 32.33], [-2.75, 5.16, 32.22], [-2.26, 7.57, 31.33], [-4.77, 3.77, 31.04], [0.37, 7.27, 31.14], [0.6, 4.32, 30.74]], "largest_force_eV_per_A": 0.037}, "notes_on_the_results": {"warnings": ["Th₃Sb₄'s bare levels, and so the dipole, are those of its partly filled plane, and may be far from a real surface's. So may the line-up, where the crystals hardly bond.", "The Fermi level has reached r²SCAN's own conduction band, whose carriers hold it back, so the barriers are less sure. The edges are read just behind the relaxed atoms.", "A negative barrier's size isn't reliable, since the edges were corrected after the charge had settled, and the k-mesh misses the band's extremum. It means that there is little or no barrier, and that the other is about the gap.", "The joined cell has rearranged, moving an atom of Sb in Th₃Sb₄ by 2.6 Å, and another search could end elsewhere."]}, "run_times": ["structure search with the learned potential PET-MAD and D3 (170 atoms): 432 s on 16 vCPUs (Intel Xeon).", "r²SCAN+rVV10 potentials and edges of a bulk crystal in our DFT code (14 atoms): 9 s on 16 vCPUs (AMD EPYC).", "HSE06 band edges of a bulk crystal in our DFT code (14 atoms): 110 s on 16 vCPUs (Intel Xeon).", "r²SCAN+rVV10 relaxation of a slab in our DFT code, 7 runs (72 to 170 atoms): 70 to 1,323 s each on 16 vCPUs (AMD EPYC, Intel Xeon).", "r²SCAN+rVV10 single point of a slab in our DFT code, 3 runs (170 atoms): 510 to 718 s each on 60 vCPUs (Intel Xeon).", "r²SCAN+rVV10 single point of a slab in our DFT code, 4 runs (72 to 98 atoms): 186 to 288 s each on 16 vCPUs (AMD EPYC, Intel Xeon)."]}